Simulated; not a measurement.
{"formula": "HfAs8O18", "space_group": "C2/c", "property": "orbital make-up of the electronic states", "method": {"name": "r²SCAN, with Löwdin's projections of the states", "program": "our DFT code", "known_error": "In our tests on 61 crystals, our DFT code and VASP agreed within 0.05 eV on a centre and 1 point on a share nine times in ten, but another choice of orbitals often changes a share by 10 to 60% of itself, and typically moves a centre by 0.1 eV, or by 0.3 for an early metal's d and 0.7 for a metal's p."}, "notes": ["Our DFT code projects the states on free atoms' orbitals, made orthogonal by Löwdin's method, and our own script averages over energy, so counts and shares are approximate.", "A shell's centre is the mean energy of the middle 80% of its filled states, over all its element's atoms, and its marks are the means around their 10% and 90% points. Its count includes its share of the bonds, so a formally empty shell has one too.", "What a shell has below the lowest energy that is counted, as in the 2s bands of N, O and F, is left out, so its count can be short.", "Energies are from the valence-band top, and states are counted down to −12 eV, or −17 for As 4s. A shell may have gaps between its marks, so its centre is a mean and needn't be a level. Weight in a distant band can pull a mark far out, and the centre too.", "The shares of the highest filled and the lowest empty state are means over any states that are degenerate with them. Those within 0.3 eV can differ, since a flatter band nearby can outweigh that state.", "The rest of the states lies in shells that aren't named, such as most elements' outer s, or in no orbital, as between the atoms. Most metals' empty p shells aren't projected on, so their neighbours' counts and shares take in part of that weight.", "These states are calculated without spin–orbit coupling, which would split Hf 5d.", "The remaining notes are on the crystal's structure and ground state.", "The gap in r²SCAN is typically 20 to 30% too narrow, by our tests."], "values": {"filled_shells": {"Hf 5d": {"electrons_per_atom": 1.6, "centre_eV": -4.1, "lower_mark_eV": -7.0, "upper_mark_eV": -1.8}, "As 4s": {"electrons_per_atom": 1.0, "centre_eV": -7.49, "lower_mark_eV": -11.4, "upper_mark_eV": -0.7}, "As 4p": {"electrons_per_atom": 1.4, "centre_eV": -4.56, "lower_mark_eV": -7.4, "upper_mark_eV": -1.0}, "O 2p": {"electrons_per_atom": 4.9, "centre_eV": -3.04, "lower_mark_eV": -7.2, "upper_mark_eV": -0.9}}, "shares_within_0.3_eV_of_the_valence_band_top_percent": {"O 2p": 63, "As 4s": 17, "As 4p": 17, "the rest": 2}, "shares_within_0.3_eV_of_the_conduction_band_bottom_percent": {"As 4s": 24, "As 4p": 22, "Hf 5d": 20, "O 2p": 19, "the rest": 15}, "shares_of_the_highest_filled_state_percent": {"O 2p": 65, "As 4s": 17, "As 4p": 16, "the rest": 2}, "shares_of_the_lowest_empty_state_percent": {"As 4s": 28, "Hf 5d": 22, "As 4p": 18, "O 2p": 18, "the rest": 15}}, "structure": {"cell": {"a": 17.928, "b": 4.88, "c": 17.132, "beta": 98.29}, "sites": [["Hf", "4e", 0, 0.2089, 0.25], ["As", "8f", 0.0029, 0.284, 0.6007], ["As", "8f", 0.125, 0.3014, 0.4823], ["As", "8f", 0.1425, 0.2919, 0.7741], ["As", "8f", 0.1953, 0.3327, 0.1364], ["O", "8f", 0.0355, 0.0245, 0.8559], ["O", "8f", 0.0458, 0.4593, 0.1542], ["O", "8f", 0.0672, 0.1385, 0.5476], ["O", "8f", 0.0687, 0.3878, 0.9718], ["O", "8f", 0.0898, 0.4639, 0.3072], ["O", "8f", 0.0984, 0.0259, 0.7276], ["O", "8f", 0.1955, 0.4354, 0.5558], ["O", "8f", 0.2021, 0.1931, 0.8572], ["O", "8f", 0.206, 0.4108, 0.7153]], "relaxed_in": "r²SCAN", "starting_structure": "a guess, made by putting other elements into another crystal's structure, and relaxing or resizing it with learned potentials"}, "ground_state": {"method": "r²SCAN", "program": "our DFT code", "energy_above_hull_meV_per_atom": 0, "magnetic_order": "none"}, "run_times": {"this_property": ["Our DFT code, r²SCAN single point with density of states (54 atoms, 108 k-points, 576-point k-mesh for the density of states): 8.7 min on 16 vCPUs (AMD EPYC)."]}}